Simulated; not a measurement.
{"material": "P4/mmm TiAlN₂(001) [rock salt (100)] on Fm-3m Li₂O(111)", "family": "metals on semiconductors and insulators", "design": {"substrate": "Li2O", "film": "TiAlN2", "fit": 1}, "method": "One abrupt interface between two stoichiometric slabs in vacuum, at 0 K, with the film strained to the substrate. Indices are on the axes of each space group's standard setting. Each crystal was relaxed beforehand in r²SCAN+rVV10 in VASP. The learned potential PET-MAD ranked its faces and endings, and with D3 chose the arrangement, and but for magnetic metals and some other magnets set the film's thinning and inner displacements and each slab's far face, which DFT holds as they are. r²SCAN+rVV10 in our DFT code (PAW, 480 eV, dipole correction) relaxed up to 6 Å on each side of the interface, and the same atoms of each slab alone, for up to three pairs of endings. The values are those of the pair with the highest work of separation less the cost of its two cuts, which is the potential's less what the bare slabs gain in DFT. Band edges are those of the unstrained bulk crystals in HSE06, plus any spin–orbit shift from r²SCAN in VASP, lined up by the atoms' potentials in each slab's middle, and followed to the interface along any field there.", "check_against_measurements": {"summary": "The barriers were compared with published measurements on 249 pairs, whatever face was measured and with a pair's two barriers related by its measured gap, and were 0.45 eV off for electrons and 0.53 for holes (root mean square), with the largest misses on wide gaps. Their differences between two substrates under one metal beat predicting none, though for electrons only narrowly without the gaps of over 5 eV, but those between two metals on one substrate didn't: they were 0.44 eV off against 0.38, though 70% of those measured at 0.2 eV or more had the right sign. The works were compared with those of 62 pairs, mostly from liquid drops on ceramics or glass and then raised by 28% (the median by which the solid metals' calculated surface energies exceed their liquids' measured surface tensions), and were 0.76 J/m² too high on average, most of all on nitrides, SiC and diamond, and their differences were worse than predicting none (1.04 against 0.54 J/m²). The dipole is unchecked. Where two metals' barriers were calculated to differ by 0.65 eV or more, the measured difference was typically a third of that, so a ranking of metals is the calculation's, and may not hold in real contacts. The 25 electron barriers that were calculated at 0.6 eV or less, with 1.5 eV or more for holes, were 0.5 eV too low on average. About a fifth of the library was added after this comparison: most of its magnets, ordered alloys and semimetals, every crystal of over 24 atoms, and those with Pr, Nd or a noble gas. Eleven electron barriers with those metals, seven of them Cr's, were then 0.77 eV off, or 0.43 without Cr on BN, which was 2.2 eV too low. Three more were stopped unfinished.", "properties": {"electron barrier": {"bar": "missed, with an error in a change of substrate of 0.63 eV, against a bar of 0.40 and 1.31 for predicting no change", "least_change_taken_as_resolved": "0.65 eV"}, "hole barrier": {"bar": "missed, with an error in a change of substrate of 0.80 eV, against a bar of 0.40 and 1.71 for predicting no change", "least_change_taken_as_resolved": "0.8 eV"}}, "failed": {"a barrier's change between two metals on one substrate": "an error of 0.44 eV, against a bar of 0.40 and 0.38 for predicting no change", "work of separation": "an error in a change of 1.04 J/m², against a bar of 0.45 and 0.54 for predicting no change"}}, "known_limit": "Against measurements of liquid metals on crystals with a gap, this method's works of separation did worse than predicting no change. They are those of ideal, clean faces, and can be many times the measured ones, above all on diamond, SiC and nitrides. Our DFT code often warns that a k-mesh, which is shifted off Γ, lacks the crystal's symmetry. For 107 bulk crystals with that warning, the HSE06 gaps were within 0.1 eV of VASP's. Its effect on the slabs is untested.", "warnings": ["Under this face, TiAlN₂'s ordered cell has planes with unlike shares of Al and Ti, where a random alloy's are alike. So its bare levels and the values belong to this ordering and ending, and needn't be the alloy's.", "TiAlN₂ is a small ordered cell, which stands for a crystal whose mixed atoms are usually disordered.", "Nothing tests how far the two crystals would react in time, or whether this interface could be grown. Other faces, endings or oxygen contents can give very different values."], "caution": "Some of these results are doubtful; see the notes after them.", "substrate": {"formula": "Li2O", "space_group": "Fm-3m", "lattice_lengths_A": [4.565, 4.565, 4.565], "face": "(111)", "cells_in_the_ending": 1, "outer_planes_before_relaxing": "Li, O at 0.7 Å, Li at 1.3 Å, Li at 2.6 Å", "on_the_relaxed_bare_face": "each element's outermost atom lies at a depth of 0.0 Å for Li and 0.6 Å for O", "hse06_gap_eV": 6.67, "r2scan_rvv10_gap_without_spin_orbit_coupling_eV": 5.72, "spin_orbit_coupling_included": false, "bare_ionisation_energy_eV": 4.97, "bare_electron_affinity_eV": -1.69}, "film": {"formula": "TiAlN2", "space_group": "P4/mmm", "lattice_lengths_A": [2.923, 2.923, 4.207], "face": "(001)", "cells_in_the_ending": 1, "outer_planes_before_relaxing": "AlN, TiN at 2.1 Å", "on_the_relaxed_bare_face": "each element's outermost atom lies at a depth of 0.0 Å for N, 0.1 Å for Al and 2.2 Å for Ti", "note": "The lattice lengths are the unstrained crystal's, and the bare levels the strained film's.", "bare_work_function_eV": 2.28}, "fit": "8 cells of TiAlN₂(001) on 7 of Li₂O(111), with [010] along [1-21], in 63.2 Å² and 243 atoms; the film is strained by −3.4% and −4.4% in the plane and +3.6% along its normal", "values": {"electron_barrier_eV": 1.24, "hole_barrier_eV": 5.43, "work_of_separation_J_per_m2": 0.95, "shortest_distance_across_A": 1.98, "interface_dipole_eV": 2.73}, "standard_errors": {"work_of_separation_J_per_m2": 0.03, "electron_barrier_eV": 0.34, "hole_barrier_eV": 0.34, "interface_dipole_eV": 0.52, "shortest_distance_across_A": 0.05}, "definitions": {"electron_barrier_eV": "The substrate's conduction edge less the Fermi level.", "hole_barrier_eV": "The Fermi level less the substrate's valence edge.", "work_of_separation_J_per_m2": "The energy to part the interface into two relaxed slabs, with the film still strained.", "shortest_distance_across_A": "The shortest distance between an atom of the substrate and one of the film.", "interface_dipole_eV": "How far joining raises the film's levels against the substrate's, from where a common vacuum level puts them.", "standard_errors": "Rough allowances for tied endings, a field in a slab, charge in r²SCAN's bands or a semimetal's gap on the k-mesh. They aren't statistical, and leave out the method's own error."}, "search": ["the learned potential PET-MAD, with D3's dispersion, relaxed 32 placings of 2 pairs of endings, and has a work of separation of 1.50 J/m² for this one", "Li₂O ends, before relaxing and in one cell of its face, in Li, O at 0.7 Å, Li at 1.3 Å, Li at 2.6 Å", "TiAlN₂ ends, before relaxing and in one cell of its face, in AlN, TiN at 2.1 Å", "TiAlN₂'s indices are on its ordered cell's axes, and its (001) is the (100) face of its parent rock salt"], "other_endings": ["in the same DFT with TiAlN₂ ending in TiN, AlN at 2.1 Å, which ranks 0.02 J/m² behind: electron barrier 1.88 eV, hole barrier 4.79 eV, dipole +1.71 eV and work of separation 0.89 J/m², with a bare work function of 1.90 eV for TiAlN₂ and N–Li nearest across (its joined cell's furthest atom, of Ti, moved 0.19 Å; less sure, for a field in a slab)", "another pair of endings ties with the first, in this ranking or in the potential's alone, so its values could have come first"], "bonding": "shortest distance across 1.98 Å (Al–O, the film's atom first); contacts within 1.17 times their covalent radii and 0.7 Å of both atoms' shortest: Al–O 4.8 per nm² at 1.98–2.00 Å, N–Li 9.5 per nm² at 1.99–2.16 Å, Al–Li 19.0 per nm² at 2.50–2.69 Å", "structure": {"cell_A": [[0.0, 5.591, 0.0], [-11.297, -2.795, 0.0], [0.0, 0.0, 43.2]], "symbols": "Li O Li Li O Li Li O Li Li O Li Li O Li Li O Li Li O Li Li O Li Li O Li Li O Li Li O Li Li O Li Li O Li Li O Li Li O Li Li O Li Li O Li Li O Li Li O Li Li O Li Li O Li Li O Li Li O Li Li O Li Li O Li Li O Li Li O Li Li O Li Li O Li Li O Li Li O Li Li O Li Li O Li Li O Li Li O Li Li O Li Li O Li Li O Li Li O Li Li O Li Li O Li Li O Li Li O Li Li O Li Li O Li Li O Li Li O Li Li O Li Li O Li Ti N Al N Ti N Al N Ti N Al N Ti N Al N Ti N Al N Ti N Al N Ti N Al N Ti N Al N Ti N Al N Ti N Al N Ti N Al N Ti N Al N Ti N Al N Ti N Al N Ti N Al N Ti N Al N Ti N Al N Ti N Al N Ti N Al N Ti N Al N Ti N Al N Ti N Al N Ti N Al N Ti N Al N", "substrate_atoms": 147, "positions_from_the_learned_potential_A": [[-9.68, 1.86, 6.6], [-11.29, 2.79, 7.22], [-8.06, 0.93, 7.88], [-11.3, 2.79, 9.19], [-8.06, 0.93, 9.85], [-9.68, 1.86, 10.5], [-8.07, 0.93, 11.8], [-9.68, 1.86, 12.46], [-11.3, 2.8, 13.12], [-9.68, 1.86, 14.44], [0.0, 0.0, 15.1], [-8.07, 0.93, 15.76], [0.0, 0.0, 17.07], [-8.07, 0.93, 17.73], [-9.68, 1.86, 18.39], [-8.05, 0.94, 19.67], [-9.67, 1.84, 20.37], [-11.28, -2.76, 20.97], [-9.71, 1.88, 22.28], [-9.83, -0.05, 23.49], [-8.14, 1.03, 23.74], [-6.45, 1.86, 6.6], [-8.07, 2.79, 7.22], [-4.84, 0.93, 7.88], [-8.07, 2.79, 9.19], [-4.84, 0.93, 9.85], [-6.45, 1.86, 10.5], [-4.84, 0.93, 11.8], [-6.46, 1.86, 12.46], [-8.07, 2.8, 13.12], [-6.46, 1.86, 14.44], [-8.07, 2.8, 15.1], [-4.84, 0.93, 15.76], [-8.07, 2.8, 17.07], [-4.84, 0.93, 17.73], [-6.46, 1.86, 18.39], [-4.85, 0.91, 19.67], [-6.43, 1.87, 20.38], [-8.07, 2.79, 20.98], [-6.53, 1.82, 22.33], [-6.49, -0.02, 22.92], [-5.0, 0.83, 23.66], [-8.07, -0.93, 6.6], [-9.68, -0.0, 7.22], [-6.45, 3.73, 7.88], [-9.68, -0.0, 9.19], [-6.45, 3.73, 9.85], [-8.07, -0.93, 10.5], [-6.46, 3.73, 11.8], [-8.07, -0.93, 12.46], [-9.68, -0.0, 13.12], [-8.07, -0.93, 14.44], [-9.68, -0.0, 15.1], [-6.46, 3.73, 15.76], [-9.68, -0.0, 17.07], [-6.46, 3.73, 17.73], [-8.07, -0.93, 18.39], [-6.47, 3.73, 19.67], [-8.1, -0.93, 20.38], [-9.7, -0.01, 20.87], [-7.99, -0.97, 22.32], [-8.03, 2.77, 22.92], [-6.38, 3.83, 23.74], [-3.23, 1.86, 6.6], [-4.84, 2.79, 7.22], [-1.61, 0.93, 7.88], [-4.84, 2.79, 9.19], [-1.61, 0.93, 9.85], [-3.23, 1.86, 10.5], [-1.61, 0.93, 11.8], [-3.23, 1.86, 12.46], [-4.84, 2.8, 13.12], [-3.23, 1.86, 14.44], [-4.84, 2.8, 15.1], [-1.61, 0.93, 15.76], [-4.84, 2.8, 17.07], [-1.61, 0.93, 17.73], [-3.23, 1.86, 18.39], [-1.62, 0.92, 19.67], [-3.22, 1.9, 20.41], [-4.83, 2.78, 20.86], [-3.24, 1.87, 22.49], [-3.23, -0.01, 22.85], [-1.62, 0.8, 23.61], [-4.84, -0.93, 6.6], [-6.45, -0.0, 7.22], [-3.22, 3.73, 7.88], [-6.46, -0.0, 9.19], [-3.22, 3.73, 9.85], [-4.84, -0.93, 10.5], [-3.23, 3.73, 11.8], [-4.84, -0.93, 12.46], [-6.46, -0.0, 13.12], [-4.84, -0.93, 14.44], [-6.46, -0.0, 15.1], [-3.23, 3.73, 15.76], [-6.46, -0.0, 17.07], [-3.23, 3.73, 17.73], [-4.84, -0.93, 18.39], [-3.22, 3.75, 19.66], [-4.85, -0.96, 20.37], [-6.46, -0.01, 20.98], [-4.82, -0.91, 22.29], [-4.7, 2.75, 23.49], [-3.14, 3.97, 23.74], [-11.3, -0.93, 6.6], [-1.61, 2.79, 7.22], [-9.68, -1.86, 7.88], [-1.61, 2.79, 9.19], [-9.68, -1.86, 9.85], [-11.3, -0.93, 10.5], [-9.68, -1.86, 11.8], [-0.0, 1.86, 12.46], [-1.61, 2.8, 13.12], [-0.0, 1.86, 14.44], [-1.61, 2.8, 15.1], [-9.68, -1.86, 15.76], [-1.61, 2.8, 17.07], [-9.68, -1.86, 17.73], [-0.0, 1.86, 18.39], [-9.67, -1.88, 19.67], [-0.01, 1.9, 20.41], [-1.61, 2.79, 20.89], [-11.28, -0.93, 22.5], [-0.0, 5.58, 22.85], [-9.52, -1.96, 23.66], [-1.61, 4.66, 6.6], [-3.23, -0.0, 7.22], [-11.29, 0.93, 7.88], [-3.23, -0.0, 9.19], [-11.29, 0.93, 9.85], [-1.61, 4.66, 10.5], [-0.0, 3.73, 11.8], [-1.61, 4.66, 12.46], [-3.23, -0.0, 13.12], [-1.61, 4.66, 14.44], [-3.23, -0.0, 15.1], [-0.0, 3.73, 15.76], [-3.23, -0.0, 17.07], [-0.0, 3.73, 17.73], [-1.61, 4.66, 18.39], [-0.0, 3.75, 19.66], [-1.61, 4.65, 20.35], [-3.24, 0.04, 20.97], [-1.61, 4.73, 22.21], [-1.61, 2.73, 23.48], [-0.09, 3.97, 23.74], [-8.67, -1.59, 36.49], [-7.26, 2.6, 36.6], [-7.26, 2.6, 34.43], [-8.67, -1.59, 34.44], [-8.67, -1.59, 32.3], [-7.26, 2.6, 32.3], [-7.26, 2.6, 30.15], [-8.67, -1.6, 30.16], [-8.69, -1.58, 28.01], [-7.27, 2.6, 27.99], [-7.28, 2.6, 25.93], [-8.68, -1.6, 25.78], [-8.67, 1.2, 36.49], [-7.26, -0.19, 36.6], [-7.26, -0.19, 34.43], [-8.67, 1.2, 34.44], [-8.67, 1.2, 32.3], [-7.26, -0.2, 32.3], [-7.26, -0.19, 30.15], [-8.67, 1.21, 30.16], [-8.69, 1.18, 28.01], [-7.25, -0.2, 27.99], [-7.24, -0.2, 25.93], [-8.64, 1.2, 25.79], [-0.2, 1.2, 36.49], [-10.08, 2.6, 36.6], [-10.08, 2.6, 34.43], [-0.2, 1.2, 34.44], [-0.2, 1.2, 32.3], [-10.08, 2.6, 32.3], [-10.09, 2.6, 30.15], [-0.2, 1.19, 30.16], [-0.2, 1.24, 27.96], [-10.09, 2.6, 27.98], [-10.1, 2.6, 25.96], [-0.2, 1.21, 25.75], [-0.2, 4.0, 36.49], [-10.08, -0.19, 36.6], [-10.08, -0.19, 34.43], [-0.2, 4.0, 34.44], [-0.2, 4.0, 32.3], [-10.08, -0.2, 32.3], [-10.09, -0.19, 30.15], [-0.2, 4.01, 30.16], [-0.2, 3.97, 27.98], [-10.09, -0.19, 28.12], [-10.02, -0.17, 25.36], [-0.18, 4.01, 25.75], [-3.02, 1.2, 36.49], [-1.61, -0.19, 36.6], [-1.61, -0.19, 34.43], [-3.02, 1.2, 34.44], [-3.02, 1.2, 32.3], [-1.61, -0.2, 32.3], [-1.61, -0.19, 30.14], [-3.02, 1.19, 30.16], [-3.02, 1.24, 27.96], [-1.61, -0.19, 27.97], [-1.61, -0.19, 25.96], [-3.02, 1.21, 25.75], [-3.02, 4.0, 36.49], [-1.61, 2.6, 36.6], [-1.61, 2.6, 34.43], [-3.02, 4.0, 34.44], [-3.02, 4.0, 32.3], [-1.61, 2.6, 32.3], [-1.61, 2.6, 30.14], [-3.02, 4.01, 30.16], [-3.02, 3.97, 27.98], [-1.61, 2.6, 28.11], [-1.61, 2.61, 25.37], [-3.04, 4.01, 25.75], [-5.85, 1.2, 36.49], [-4.44, -0.19, 36.6], [-4.43, -0.19, 34.43], [-5.85, 1.2, 34.44], [-5.85, 1.2, 32.3], [-4.43, -0.2, 32.3], [-4.42, -0.19, 30.15], [-5.85, 1.2, 30.16], [-5.82, 1.22, 28.01], [-4.42, -0.2, 27.98], [-4.41, -0.19, 25.96], [-5.84, 1.19, 25.78], [-5.85, 4.0, 36.49], [-4.44, 2.6, 36.6], [-4.43, 2.6, 34.43], [-5.85, 4.0, 34.44], [-5.85, 4.0, 32.3], [-4.43, 2.6, 32.3], [-4.42, 2.6, 30.15], [-5.85, 4.01, 30.16], [-5.83, 3.98, 28.01], [-4.43, 2.6, 28.12], [-4.49, 2.62, 25.36], [-5.88, 4.0, 25.79]], "relaxed_positions_A": [[-9.68, 1.86, 6.6], [-11.29, 2.79, 7.22], [-8.06, 0.93, 7.88], [-11.3, 2.79, 9.19], [-8.06, 0.93, 9.85], [-9.68, 1.86, 10.5], [-8.07, 0.93, 11.8], [-9.68, 1.86, 12.46], [-11.3, 2.8, 13.12], [-9.68, 1.86, 14.44], [0.0, 0.0, 15.1], [-8.07, 0.93, 15.76], [0.0, 0.0, 17.07], [-8.07, 0.93, 17.73], [-9.68, 1.86, 18.39], [-8.07, 0.93, 19.7], [-9.68, 1.84, 20.36], [-11.29, -2.75, 21.0], [-9.71, 1.9, 22.33], [-9.8, -0.03, 23.46], [-8.14, 1.04, 23.78], [-6.45, 1.86, 6.6], [-8.07, 2.79, 7.22], [-4.84, 0.93, 7.88], [-8.07, 2.79, 9.19], [-4.84, 0.93, 9.85], [-6.45, 1.86, 10.5], [-4.84, 0.93, 11.8], [-6.46, 1.86, 12.46], [-8.07, 2.8, 13.12], [-6.46, 1.86, 14.44], [-8.07, 2.8, 15.1], [-4.84, 0.93, 15.76], [-8.07, 2.8, 17.07], [-4.84, 0.93, 17.73], [-6.46, 1.86, 18.39], [-4.84, 0.92, 19.7], [-6.42, 1.87, 20.37], [-8.06, 2.79, 21.0], [-6.52, 1.84, 22.35], [-6.5, -0.02, 22.9], [-5.11, 0.86, 23.77], [-8.07, -0.93, 6.6], [-9.68, -0.0, 7.22], [-6.45, 3.73, 7.88], [-9.68, -0.0, 9.19], [-6.45, 3.73, 9.85], [-8.07, -0.93, 10.5], [-6.46, 3.73, 11.8], [-8.07, -0.93, 12.46], [-9.68, 0.0, 13.12], [-8.07, -0.93, 14.44], [-9.68, 0.0, 15.1], [-6.46, 3.73, 15.76], [-9.68, 0.0, 17.07], [-6.46, 3.73, 17.73], [-8.07, -0.93, 18.39], [-6.46, 3.73, 19.7], [-8.1, -0.92, 20.37], [-9.72, -0.02, 20.96], [-8.01, -0.96, 22.35], [-8.02, 2.78, 22.9], [-6.39, 3.84, 23.78], [-3.23, 1.86, 6.6], [-4.84, 2.79, 7.22], [-1.61, 0.93, 7.88], [-4.84, 2.79, 9.19], [-1.61, 0.93, 9.85], [-3.23, 1.86, 10.5], [-1.61, 0.93, 11.8], [-3.23, 1.86, 12.46], [-4.84, 2.8, 13.12], [-3.23, 1.86, 14.44], [-4.84, 2.8, 15.1], [-1.61, 0.93, 15.76], [-4.84, 2.8, 17.07], [-1.61, 0.93, 17.73], [-3.23, 1.86, 18.39], [-1.61, 0.93, 19.7], [-3.22, 1.89, 20.4], [-4.8, 2.78, 20.96], [-3.26, 1.84, 22.63], [-3.22, -0.03, 22.86], [-1.61, 0.79, 23.67], [-4.84, -0.93, 6.6], [-6.45, -0.0, 7.22], [-3.22, 3.73, 7.88], [-6.46, -0.0, 9.19], [-3.22, 3.73, 9.85], [-4.84, -0.93, 10.5], [-3.23, 3.73, 11.8], [-4.84, -0.93, 12.46], [-6.46, 0.0, 13.12], [-4.84, -0.93, 14.44], [-6.46, 0.0, 15.1], [-3.23, 3.73, 15.76], [-6.46, 0.0, 17.07], [-3.23, 3.73, 17.73], [-4.84, -0.93, 18.39], [-3.21, 3.74, 19.7], [-4.85, -0.96, 20.36], [-6.46, -0.0, 21.0], [-4.81, -0.89, 22.33], [-4.72, 2.76, 23.46], [-3.14, 3.97, 23.77], [-11.3, -0.93, 6.6], [-1.61, 2.79, 7.22], [-9.68, -1.86, 7.88], [-1.61, 2.79, 9.19], [-9.68, -1.86, 9.85], [-11.3, -0.93, 10.5], [-9.68, -1.86, 11.8], [0.0, 1.86, 12.46], [-1.61, 2.8, 13.12], [0.0, 1.86, 14.44], [-1.61, 2.8, 15.1], [-9.68, -1.86, 15.76], [-1.61, 2.8, 17.07], [-9.68, -1.86, 17.73], [0.0, 1.86, 18.39], [-9.68, -1.88, 19.7], [-0.01, 1.89, 20.4], [-1.61, 2.74, 21.02], [-11.27, -0.95, 22.63], [-0.01, 5.56, 22.86], [-9.41, -1.94, 23.76], [-1.61, 4.66, 6.6], [-3.23, -0.0, 7.22], [-11.29, 0.93, 7.88], [-3.23, -0.0, 9.19], [-11.29, 0.93, 9.85], [-1.61, 4.66, 10.5], [0.0, 3.73, 11.8], [-1.61, 4.66, 12.46], [-3.23, 0.0, 13.12], [-1.61, 4.66, 14.44], [-3.23, 0.0, 15.1], [0.0, 3.73, 15.76], [-3.23, 0.0, 17.07], [0.0, 3.73, 17.73], [-1.61, 4.66, 18.39], [-0.02, 3.74, 19.7], [-1.61, 4.64, 20.34], [-3.24, 0.04, 21.0], [-1.61, 4.7, 22.24], [-1.61, 2.74, 23.44], [-0.09, 3.97, 23.77], [-8.68, -1.58, 36.55], [-7.26, 2.61, 36.66], [-7.26, 2.61, 34.49], [-8.68, -1.58, 34.5], [-8.67, -1.58, 32.36], [-7.26, 2.61, 32.36], [-7.26, 2.61, 30.19], [-8.67, -1.59, 30.2], [-8.7, -1.56, 28.04], [-7.27, 2.61, 28.01], [-7.28, 2.6, 26.0], [-8.69, -1.6, 25.77], [-8.68, 1.21, 36.55], [-7.26, -0.19, 36.66], [-7.26, -0.19, 34.49], [-8.68, 1.21, 34.5], [-8.67, 1.21, 32.36], [-7.26, -0.19, 32.36], [-7.26, -0.19, 30.19], [-8.67, 1.22, 30.2], [-8.69, 1.19, 28.04], [-7.25, -0.19, 28.01], [-7.25, -0.2, 26.0], [-8.64, 1.21, 25.8], [-0.2, 1.21, 36.55], [-10.09, 2.61, 36.66], [-10.09, 2.61, 34.49], [-0.2, 1.21, 34.5], [-0.2, 1.21, 32.36], [-10.09, 2.61, 32.36], [-10.09, 2.61, 30.19], [-0.2, 1.2, 30.2], [-0.2, 1.25, 27.99], [-10.1, 2.61, 27.99], [-10.12, 2.61, 26.01], [-0.21, 1.21, 25.74], [-0.2, 4.01, 36.55], [-10.09, -0.19, 36.66], [-10.09, -0.19, 34.49], [-0.2, 4.01, 34.5], [-0.2, 4.01, 32.36], [-10.09, -0.19, 32.36], [-10.09, -0.19, 30.18], [-0.2, 4.02, 30.2], [-0.2, 3.97, 28.01], [-10.09, -0.19, 28.15], [-10.03, -0.16, 25.42], [-0.19, 4.01, 25.76], [-3.03, 1.21, 36.55], [-1.61, -0.19, 36.66], [-1.61, -0.19, 34.49], [-3.03, 1.21, 34.5], [-3.03, 1.21, 32.36], [-1.61, -0.19, 32.36], [-1.61, -0.19, 30.18], [-3.02, 1.2, 30.2], [-3.03, 1.25, 27.99], [-1.61, -0.19, 27.98], [-1.61, -0.19, 26.01], [-3.02, 1.21, 25.74], [-3.03, 4.01, 36.55], [-1.61, 2.61, 36.66], [-1.61, 2.61, 34.49], [-3.03, 4.01, 34.5], [-3.03, 4.01, 32.36], [-1.61, 2.61, 32.36], [-1.61, 2.61, 30.18], [-3.02, 4.02, 30.2], [-3.02, 3.97, 28.01], [-1.61, 2.61, 28.12], [-1.61, 2.62, 25.44], [-3.04, 4.01, 25.76], [-5.85, 1.21, 36.55], [-4.44, -0.19, 36.66], [-4.44, -0.19, 34.49], [-5.85, 1.21, 34.5], [-5.85, 1.21, 32.36], [-4.44, -0.19, 32.36], [-4.43, -0.19, 30.19], [-5.85, 1.2, 30.2], [-5.82, 1.23, 28.03], [-4.42, -0.19, 27.99], [-4.41, -0.19, 26.01], [-5.83, 1.2, 25.77], [-5.85, 4.01, 36.55], [-4.44, 2.61, 36.66], [-4.44, 2.61, 34.49], [-5.85, 4.01, 34.5], [-5.85, 4.01, 32.36], [-4.44, 2.61, 32.36], [-4.43, 2.61, 30.18], [-5.85, 4.01, 30.2], [-5.83, 3.99, 28.04], [-4.44, 2.61, 28.15], [-4.49, 2.63, 25.42], [-5.88, 4.01, 25.8]], "largest_force_eV_per_A": 0.045}, "notes_on_the_results": {"warnings": ["The slab of Li₂O carries a field, by which its levels are put 0.78 eV lower at the interface than in its middle. The values are less sure for that."]}, "run_times": ["structure search with the learned potential PET-MAD and D3 (243 atoms): 521 s on 16 vCPUs (AMD EPYC).", "r²SCAN+rVV10 potentials and edges of a bulk crystal in our DFT code (3 atoms): 4 s on 16 vCPUs (AMD EPYC).", "HSE06 band edges of a bulk crystal in our DFT code (3 atoms): 4 s on 16 vCPUs (AMD EPYC).", "r²SCAN+rVV10 relaxation of a slab in our DFT code, 2 runs (243 atoms): 2,065 to 9,592 s each on 16 vCPUs (AMD EPYC, Intel Xeon).", "r²SCAN+rVV10 single point of a slab in our DFT code, 3 runs (96 to 243 atoms): 316 to 2,751 s each on 16 vCPUs (AMD EPYC).", "r²SCAN+rVV10 relaxation of a slab in our DFT code, 2 runs (96 to 147 atoms): 94 to 132 s each on 16 vCPUs (AMD EPYC).", "r²SCAN+rVV10 single point of a slab in our DFT code, 2 runs (96 to 147 atoms): 115 to 126 s each on 16 vCPUs (AMD EPYC).", "r²SCAN+rVV10 relaxation of a slab in our DFT code, 2 runs (96 to 243 atoms): 234 to 4,601 s each on 16 vCPUs (AMD EPYC)."]}